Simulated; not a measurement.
{"series": "The (110) films of RuAl (CsCl type), with F on the upper face", "what_changes": "the thickness", "about": "These values are gathered from the members' own records, and the series may have further members that aren't given here. A pair of members is compared in the methods that have both. The methods disagree on it if two put it in opposite orders, each by more than any stated margin, and it's otherwise too close to tell if one is within that margin. Signs are counted likewise. A percentage is null where the mean size is within the margin. Agreement between methods doesn't show that they're right.", "quantities": [{"quantity": "the ballistic conductance per area along [001], in 1/(fΩ m²)", "methods_and_checks": ["Plane-wave DFT in VASP, for perfect, free-standing cuts through the crystal, relaxed in r²SCAN, and scaled to each other method's lattice. The cover has one atom in each repeat of the bare film, or 7.9 per nm². It's perfectly ordered, so it changes the bands but scatters nothing. Its atoms lie 3.0 Å apart, in rows that are 4.2 Å apart and run at 0° to [001] and 90° to [1-10]. Sizes are nominal. The ballistic conductance counts the open channels at 300 K, and isn't a resistivity. It hasn't been checked against measurements."], "members": [{"member": "0.63 nm, of Al3Ru3F", "r²SCAN": 0.893, "PBEsol": 0.944, "RPBE": 0.891}, {"member": "1.05 nm, of Al5Ru5F", "note": "It has moments in r²SCAN, unlike the bulk in these runs. r²SCAN tends to overestimate a metal's moments, so they may be too large or spurious. The methods differ by over half on the largest moment, which is part of their spread.", "r²SCAN": 1.06, "PBEsol": 1.07, "RPBE": 1.04}, {"member": "1.90 nm, of Al9Ru9F", "note": "It has moments in r²SCAN, unlike the bulk in these runs. r²SCAN tends to overestimate a metal's moments, so they may be too large or spurious. Only r²SCAN's values are of a state with spin, as the other methods' final runs have none, which is part of their spread. In r²SCAN its moments gain under 5 meV, and weren't checked on denser k-points, so the state with no spin may be as low. In r²SCAN two starts ended in different states of the spins. Of the bare film. The methods differ by over half on the largest moment, which is part of their spread.", "r²SCAN": 1.12, "PBEsol": 1.19, "RPBE": 1.13}, {"member": "2.95 nm, of Al14Ru14F", "note": "It has moments in r²SCAN, unlike the bulk in these runs. r²SCAN tends to overestimate a metal's moments, so they may be too large or spurious. The methods differ by over half on the largest moment, which is part of their spread.", "r²SCAN": 1.15, "PBEsol": 1.17, "RPBE": 1.15}], "agreement": {"margin": 0.04, "all methods": {"on_each_member's_sign": {"agree": 4, "disagree": 0}, "on_each_pair's_order": {"agree": 5, "disagree": 0, "too_close_to_tell": 1}}, "PBEsol against r²SCAN": {"on_each_member's_sign": {"agree": 4, "disagree": 0}, "on_each_pair's_order": {"agree": 5, "disagree": 0, "too_close_to_tell": 1}, "mean_difference": 0.0377, "mean_absolute_difference_as_percent_of_the_mean_size": 3.6, "mean_absolute_difference_in_changes_between_members_as_percent_of_their_mean_size": 25.4}, "RPBE against r²SCAN": {"on_each_member's_sign": {"agree": 4, "disagree": 0}, "on_each_pair's_order": {"agree": 5, "disagree": 0, "too_close_to_tell": 1}, "mean_difference": -0.003, "mean_absolute_difference_as_percent_of_the_mean_size": 0.8, "mean_absolute_difference_in_changes_between_members_as_percent_of_their_mean_size": 11.1}}}, {"quantity": "the ballistic conductance per area along [1-10], in 1/(fΩ m²)", "methods_and_checks": ["Plane-wave DFT in VASP, for perfect, free-standing cuts through the crystal, relaxed in r²SCAN, and scaled to each other method's lattice. The cover has one atom in each repeat of the bare film, or 7.9 per nm². It's perfectly ordered, so it changes the bands but scatters nothing. Its atoms lie 3.0 Å apart, in rows that are 4.2 Å apart and run at 0° to [001] and 90° to [1-10]. Sizes are nominal. The ballistic conductance counts the open channels at 300 K, and isn't a resistivity. It hasn't been checked against measurements."], "members": [{"member": "0.63 nm, of Al3Ru3F", "r²SCAN": 0.614, "PBEsol": 0.673, "RPBE": 0.634}, {"member": "1.05 nm, of Al5Ru5F", "note": "It has moments in r²SCAN, unlike the bulk in these runs. r²SCAN tends to overestimate a metal's moments, so they may be too large or spurious. The methods differ by over half on the largest moment, which is part of their spread.", "r²SCAN": 0.736, "PBEsol": 0.77, "RPBE": 0.748}, {"member": "1.90 nm, of Al9Ru9F", "note": "It has moments in r²SCAN, unlike the bulk in these runs. r²SCAN tends to overestimate a metal's moments, so they may be too large or spurious. Only r²SCAN's values are of a state with spin, as the other methods' final runs have none, which is part of their spread. In r²SCAN its moments gain under 5 meV, and weren't checked on denser k-points, so the state with no spin may be as low. In r²SCAN two starts ended in different states of the spins. Of the bare film. The methods differ by over half on the largest moment, which is part of their spread.", "r²SCAN": 0.825, "PBEsol": 0.839, "RPBE": 0.814}, {"member": "2.95 nm, of Al14Ru14F", "note": "It has moments in r²SCAN, unlike the bulk in these runs. r²SCAN tends to overestimate a metal's moments, so they may be too large or spurious. The methods differ by over half on the largest moment, which is part of their spread.", "r²SCAN": 0.848, "PBEsol": 0.836, "RPBE": 0.824}], "agreement": {"margin": 0.04, "all methods": {"on_each_member's_sign": {"agree": 4, "disagree": 0}, "on_each_pair's_order": {"agree": 5, "disagree": 0, "too_close_to_tell": 1}}, "PBEsol against r²SCAN": {"on_each_member's_sign": {"agree": 4, "disagree": 0}, "on_each_pair's_order": {"agree": 5, "disagree": 0, "too_close_to_tell": 1}, "mean_difference": 0.0238, "mean_absolute_difference_as_percent_of_the_mean_size": 3.9, "mean_absolute_difference_in_changes_between_members_as_percent_of_their_mean_size": 29.5}, "RPBE against r²SCAN": {"on_each_member's_sign": {"agree": 4, "disagree": 0}, "on_each_pair's_order": {"agree": 5, "disagree": 0, "too_close_to_tell": 1}, "mean_difference": -0.00075, "mean_absolute_difference_as_percent_of_the_mean_size": 2.2, "mean_absolute_difference_in_changes_between_members_as_percent_of_their_mean_size": 19.6}}}, {"quantity": "the adsorption energy over half a molecule, in eV", "methods_and_checks": ["Plane-wave DFT in VASP, for perfect, free-standing cuts through the crystal, relaxed in r²SCAN, and scaled to each other method's lattice. The cover has one atom in each repeat of the bare film, or 7.9 per nm². It's perfectly ordered, so it changes the bands but scatters nothing. Its atoms lie 3.0 Å apart, in rows that are 4.2 Å apart and run at 0° to [001] and 90° to [1-10]. Sizes are nominal. The ballistic conductance counts the open channels at 300 K, and isn't a resistivity. It hasn't been checked against measurements."], "members": [{"member": "0.63 nm, of Al3Ru3F", "r²SCAN": -3.75, "PBEsol": -3.57, "RPBE": -3.27}, {"member": "1.05 nm, of Al5Ru5F", "note": "It has moments in r²SCAN, unlike the bulk in these runs. r²SCAN tends to overestimate a metal's moments, so they may be too large or spurious. The methods differ by over half on the largest moment, which is part of their spread.", "r²SCAN": -3.72, "PBEsol": -3.57, "RPBE": -3.26}, {"member": "1.90 nm, of Al9Ru9F", "note": "It has moments in r²SCAN, unlike the bulk in these runs. r²SCAN tends to overestimate a metal's moments, so they may be too large or spurious. Only r²SCAN's values are of a state with spin, as the other methods' final runs have none, which is part of their spread. In r²SCAN its moments gain under 5 meV, and weren't checked on denser k-points, so the state with no spin may be as low. In r²SCAN two starts ended in different states of the spins. Of the bare film. The methods differ by over half on the largest moment, which is part of their spread.", "r²SCAN": -3.74, "PBEsol": -3.58, "RPBE": -3.27}, {"member": "2.95 nm, of Al14Ru14F", "note": "It has moments in r²SCAN, unlike the bulk in these runs. r²SCAN tends to overestimate a metal's moments, so they may be too large or spurious. The methods differ by over half on the largest moment, which is part of their spread.", "r²SCAN": -3.74, "PBEsol": -3.57, "RPBE": -3.26}], "agreement": {"margin": 0.03, "all methods": {"on_each_member's_sign": {"agree": 4, "disagree": 0}, "on_each_pair's_order": {"agree": 0, "disagree": 0, "too_close_to_tell": 6}}, "PBEsol against r²SCAN": {"on_each_member's_sign": {"agree": 4, "disagree": 0}, "on_each_pair's_order": {"agree": 0, "disagree": 0, "too_close_to_tell": 6}, "mean_difference": 0.165, "mean_absolute_difference_as_percent_of_the_mean_size": 4.4, "mean_absolute_difference_in_changes_between_members_as_percent_of_their_mean_size": null}, "RPBE against r²SCAN": {"on_each_member's_sign": {"agree": 4, "disagree": 0}, "on_each_pair's_order": {"agree": 0, "disagree": 0, "too_close_to_tell": 6}, "mean_difference": 0.473, "mean_absolute_difference_as_percent_of_the_mean_size": 12.6, "mean_absolute_difference_in_changes_between_members_as_percent_of_their_mean_size": null}}}]}